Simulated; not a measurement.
{"property": "local vibrational modes of a defect", "host": "monoclinic ZrO₂", "formula": "ZrO2", "defect": "Al on a site of Zr", "symbol": "Al_Zr", "charge": "-1", "space_group_of_the_host": "P2_1/c", "series": ["Local modes of an atom on a site of Zr in monoclinic ZrO₂", "Local modes of Al_Zr in monoclinic ZrO₂, by charge", "Local modes of Al_Zr(-1) across hosts"], "method": "Every value is calculated by DFT, and not measured, in the plane-wave PAW program VASP 6.6.1, and is in the meta-GGA r²SCAN unless it's under another method's name. The cell has 72 sites, on the lattice of r²SCAN in our DFT code, with one mean-value k-point, a cutoff of 500 eV and the PAW files Al, O_GW_new and Zr_sv_GW. Its charge has a uniform background, and its forces no correction for that. Each run began with a rough one in PBEsol, from neutral atoms, whose mismatch in charge can set off a BRMIX warning there. The form and spin that it starts from were the lowest at this charge in HSE06, in a search of many sites, shapes and spins in our DFT code, on an earlier build, in which this charge is stable for some Fermi levels. That leaves out states whose carrier spreads into the host's bands. Such a search misses a lower form in about 4% of cases. r²SCAN relaxed that start, and moved the light atom (Al#1) by ±0.02 Å along three axes. The other force constants began as the perfect supercell's in r²SCAN, with guessed springs for new bonds. Those that a local mode needs were then calculated, by further moves along it, until at least 95% of it lay along calculated moves. That analysis is by our own code. To compare methods, the screened hybrid HSE06 and the GGAs PBEsol and RPBE were each set to relax the defect in that cell, and to move one light atom there along its stiffest axis. All keep that one lattice. Each method's own would change its values. There is no dispersion term, spin–orbit coupling, temperature or zero-point expansion of the lattice.", "lab_check": "For modes of heavier atoms, r²SCAN passed a check against 45 measured lines in semiconductors, with none in an oxide. It found no mode for one. Its harmonic values of the rest were 2.0% off on average and 9% at worst, and its changes between defects in one host were 8% off, with the right sign in 269 of the 270 that were over 3%. HSE06 was about 2% off, and PBEsol and RPBE 3 to 4% too low. Over both H and heavier atoms, 45 isotope shifts were 4.6% off. Most of the measured lines were read in abstracts, reviews and tables, and no mode in a gap of the host's bands was among them.", "known_error": "In 95 defects in oxides, nitrides and other crystals with wide gaps, a cell of about twice this size changed local modes by 0.5% on average and 2.6% at most, but for one that relaxed otherwise. A 2×2×2 k-mesh changed those of about 120 defects by 0.2% on average and 3% at most. Harder PAW files at 950 eV changed 115 defects' modes by 0.5% on average and 7% at most. Moving every atom changed three defects' by at most 0.2%. A mode near a band's edge can count as local in one cell and not in another, and one can be missed if it's weakly localised, above all in a gap, or if it lies mostly on a displaced neighbour. Under 1,000 cm⁻¹ HSE06's values, which come from its forces, are now and then rough. ", "definitions": "A local mode here lies outside the perfect crystal's phonon bands (over 1% above their top, or in a gap and 2.5% clear of them), and has at least 30% of its kinetic energy on the light atoms and their neighbours. The defect's other atoms may have modes of their own, which are given apart, and only where they were calculated and lie over 2% above the bands. The point group is that of the atoms within about 3 Å of the defect, to 0.05 Å. Modes that it makes degenerate are given as one, at their mean, since the cell's shape and its k-points can split them, and can lower the point group too. Wavenumbers are harmonic unless they're called anharmonic, and are for each element's commonest isotope. Whether a mode shows in infrared absorption or Raman scattering isn't calculated. A light atom's force constants and own wavenumbers are with every other atom held, along its three principal axes, and aren't lines of a spectrum. Its quartiles are those of the wavenumbers among which its kinetic energy along that axis is shared once all atoms move. Inside the host's bands these are rough, since they rest mostly on the perfect crystal's force constants, and are no sharp lines. A small v is a vacancy.", "notes": ["HSE06 has no values, as by our test it relaxed to another structure, or put the unpaired electrons elsewhere."], "structure_in_r²SCAN": {"shape": "One Al lies on a 7-fold site of Zr, with 6 O at 1.87 to 2.15 Å.", "point_group": "C1", "atoms_Å": {"Al#1": "0.000 0.000 0.000", "O#2": "-1.550 1.032 -0.121", "O#3": "-0.642 -0.700 -1.683", "O#4": "-0.932 -1.474 0.893", "O#5": "0.777 1.163 1.478", "O#6": "1.581 -1.096 -0.670", "O#7": "1.169 1.468 -1.058"}, "largest_force_left_eV/Å": 0.007}, "electrons_in_r²SCAN": {"net_spin_μB": 0, "least_gap_within_one_spin_at_the_k_point_eV": 4.29, "energies_of_other_net_spins_above_it_unrelaxed_eV": {"2 μB": 4.31}}, "top_of_the_host's_phonon_bands_in_r²SCAN": "806 cm⁻¹, from the force constants of a perfect cell of 144 sites. Those lack the long-range field of the longest longitudinal optical waves, which may lie higher, or in a gap. Without that field a gap among the optical bands can also close, and a mode in it then isn't listed.", "local_modes": "In r²SCAN none was found about Al#1, whose motion is shared among the host's own modes, or only weakly localised.", "light_atoms_in_r²SCAN": [{"atom": "Al#1", "neighbours_Å": {"O#2": 1.866, "O#3": 1.932, "O#4": 1.96, "O#5": 2.035, "O#6": 2.037, "O#7": 2.154}, "principal_axes": [{"axis": "-0.86 0.43 -0.27", "force_constant_eV/Å²": 15.7, "own_wavenumber_cm⁻¹": 397, "quartiles_cm⁻¹": [330, 380, 420]}, {"axis": "0.04 0.60 0.80", "force_constant_eV/Å²": 12.1, "own_wavenumber_cm⁻¹": 349, "quartiles_cm⁻¹": [240, 330, 390]}, {"axis": "0.50 0.68 -0.54", "force_constant_eV/Å²": 8.11, "own_wavenumber_cm⁻¹": 286, "quartiles_cm⁻¹": [150, 210, 360]}]}], "own_wavenumber_of_Al#1_along_its_stiffest_axis": {"by_method_cm⁻¹": {"r²SCAN": 397, "PBEsol": 381, "RPBE": 384}, "methods'_range_as_%_of_their_mean": 4.3}, "bonds_by_method_Å": {"mean from Al#1 to O#2 and O#3": {"r²SCAN": 1.899, "PBEsol": 1.909, "RPBE": 1.912}}, "host_crystal": {"primitive_cell_Å": ["5.1534 0.0000 -0.0098", "0.0000 5.2249 0.0000", "-0.8617 0.0000 5.2606"], "supercell_matrices": {"72 sites": [[-1, 1, 1], [-1, -1, 1], [1, 0, 2]]}}, "run_times": ["r²SCAN relaxation, force constants and local modes, in VASP, in the small cell (72 atoms): 927 s on 16 vCPUs (AMD EPYC).", "HSE06 relaxation and displacements, in VASP, in the small cell (72 atoms): 2,405 s on 32 vCPUs (AMD EPYC).", "PBEsol relaxation and displacements, in VASP, in the small cell (72 atoms): 335 s on 16 vCPUs (Intel Xeon).", "RPBE relaxation and displacements, in VASP, in the small cell (72 atoms): 294 s on 16 vCPUs (AMD EPYC).", "r²SCAN single point at another spin, in VASP, in the small cell (72 atoms): 198 s on 16 vCPUs (AMD EPYC)."]}